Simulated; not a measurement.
{"reaction": "MoOF4 + AlH3 → MoH(O)F3 + AlH2F", "what": "Exchange of ligands in the gas: F on Mo changes places with H on the Al of AlH3.", "about": "One reaction of two uncharged molecules in the gas. The first is a precursor for atomic layer or chemical vapour deposition, a fragment of one or the product of its earlier exchanges, and the other a co-reactant, etchant, by-product or radical that it may meet. Such reactions run where doses overlap, and are only analogues of those on a surface. The reaction was listed by rule, so the same pair may react faster in another way, and its molecules may never have been made. Each is taken as a monomer, though some, such as BH3 and many of Al's, dimerise. Formulas show which atoms are joined, and no multiple bonds.", "method": {"program": "PySCF 2.15.1, in Gaussian basis sets with density fitting. Elements beyond Kr have scalar-relativistic core potentials, and lighter ones no relativity.", "search": "The learned potential OrbMol-v2 searched each molecule's shapes, conformers and spins. It sought the path from random guesses with the bonds half made, and by drawing the free molecules together, and followed each saddle down on both sides. Isomers of one complex are taken to interconvert freely.", "structures": "The lowest few forms of each molecule and the lowest path's saddles were relaxed in ωB97X-D3(BJ), in def2-TZVP with def2-SVP on C and H. So were that path's intermediates, and the reactants' complex and the deepest one where the potential binds them by over 34 kJ/mol, in one whole spin. That functional also gave the harmonic vibrations (by finite differences), the dipoles, the Mayer bond orders and the Hirshfeld charges, whose free atoms are spherical, spin-restricted Hartree–Fock ones. A structure that is marked as repeated is ωB97X-V's instead, as are its vibrations.", "energies": "Single points on those structures in def2-TZVPD, with no counterpoise correction. ωB97M-V is the main method, and each molecule has the spin that is lowest in it. Open shells are unrestricted, and so is a singlet saddle, pair's complex or molecule with a partly filled d shell, where ωB97X-D3(BJ) finds that lower. Those states were tested for stability only in that functional, from which the others start. The d⁰ molecules of Cr, Ru and Os were tested too, unless a doubt says otherwise, but are taken as open shells only where all four functionals prefer that by 8 kJ/mol or more, since exact exchange favours it. Other singlet molecules are restricted and untested. r²SCAN has no exact exchange, and usually puts barriers too low. Spin–orbit coupling is left out, but for the levels of free O, OH and halogen atoms, which are from separate first-order PBE0 runs in our DFT code.", "CCSD(T)": "On restricted Hartree–Fock orbitals with a frozen core, in def2-TZVPP, plus MP2's change on going to def2-QZVPP. It isn't extrapolated to a complete basis. Transition metals' outer s and p shells, and the d shells of Ga to Br and In to I, are correlated in these valence bases with no counterpoise correction, which overbinds their saddles and complexes (by up to 26 kJ/mol, or 39%, in a few tests in MP2).", "thermal_terms": "Ideal gases at 1 bar, of rigid rotors with unscaled harmonic vibrations, each in one conformer. The entropy of modes under about 100 cm⁻¹ is damped by Grimme's formula. All the methods share these terms.", "rates": "Transition-state theory from the free reactants over each saddle, with Eckart's tunnelling. That is in series with their meeting, as hard spheres 5 Å across, and with the products' parting, by detailed balance with such a meeting (or for a single product, with its falling apart at kT/h). They're forward rates, in the limit of high pressure, with any complex in a steady state. An error of 10 kJ/mol changes one eightfold at 300 °C. The shared entropies' error can be tenfold too, and isn't in the spread."}, "known_errors": ["Against measurements on small molecules, ωB97M-V missed three of our five marks. Its reaction enthalpies are off by 7 kJ/mol on average (8%) in 27 cases with no transition metal, which passed, and by 20 (24%) in 14 with one, which missed. Its 16 rates of abstraction are off threefold on average, which passed. Its 12 other rates are off twentyfold, and their changes between like cases by 106%, which missed. The worst are its only two of transition metals: Ti(NMe2)4 with NH3 is ten million times too slow, for no known reason, and Fe(CO)4 with H2, which changes spin, 20,000 times too fast. Its 20 activation energies are off by 7 kJ/mol (42%), which missed. In that order CCSD(T), which lacks that Ti case, is off by 6%, 16%, elevenfold, eightfold and 21%. Four more cases have no calculated rate. Nearly all the rates are of silanes and germanes, and none is of Mo, W, Ru, Rh or Ir, nor of an exchange between centres, a silylation, an addition to an oxo or a transfer of O.", "In 47 random cases with a rate, most of them small, a separate search from other random starts gave one over ten times higher in 1 (2%), by 300,000 times, and over ten times lower in 2.", "DFT refines only the potential's lowest saddle for a stage, unless that fails. "], "molecules": {"MoOF4": {"spin": "singlet", "reacting_bonds": ["Mo–F 1.84 Å, order 0.90"], "charges_e": ["Mo +1.13"], "dipole_D": 0.24, "symmetry_number": 4}, "AlH3": {"spin": "singlet", "reacting_bonds": ["Al–H 1.59 Å, order 0.95"], "charges_e": ["Al +0.49"], "dipole_D": 0.0, "symmetry_number": 6}, "MoH(O)F3": {"spin": "singlet", "reacting_bonds": ["Mo–H 1.68 Å, order 0.92"], "charges_e": ["Mo +1.02"], "dipole_D": 0.42, "symmetry_number": 1}, "AlH2F": {"spin": "singlet", "reacting_bonds": ["Al–F 1.66 Å, order 1.08"], "charges_e": ["Al +0.61"], "dipole_D": 1.37, "symmetry_number": 2}}, "reaction_enthalpy_at_298_K_kJ_mol": {"ωB97M-V": -80.0, "PW6B95-D3(BJ)": -76.7, "PBE0-D3(BJ)": -72.4, "r²SCAN-D4": -60.2, "CCSD(T)": -83.3, "range": "23.1 kJ/mol, 31% of their mean size", "signs": "agree"}, "of_which_zero_point_kJ_mol": 5.6, "reaction_entropy_at_298_K_J_mol_K": 28.8, "ωB97M-V_reaction_free_energy_at_1_bar_kJ_mol": {"100 °C": -90.9, "200 °C": -93.8, "300 °C": -96.7, "400 °C": -99.6}, "paths": [{"whole_spin": "singlet", "tries": 64, "path": "The lowest found. A lower one may exist.", "stages": [{"no_barrier": "On the potential the free reactants can fall together into an intermediate with both the old and the new bonds with no barrier. ωB97X-D3(BJ) single points at 17 places on that approach, from +0 to -119 kJ/mol over those molecules in their lowest spins, show none over 4 kJ/mol, though one between two of them wouldn't show, and that functional and basis tend to bind more than ωB97M-V does."}, {"saddle_between": "an intermediate with both the old and the new bonds and the products' complex, by descents in DFT", "imaginary_mode_cm-1": "187i", "enthalpy_over_the_free_reactants_at_298_K_kJ_mol": {"ωB97M-V": -120.6, "PW6B95-D3(BJ)": -122.3, "PBE0-D3(BJ)": -112.0, "r²SCAN-D4": -109.7, "CCSD(T)": -125.3, "range": "15.6 kJ/mol, 13% of their mean size", "signs": "agree"}, "of_which_zero_point_kJ_mol": 11.5, "entropy_at_298_K_J_mol_K": -141.2, "parting": ["Mo–F 2.33 Å, order 0.21", "Al–H 2.14 Å, order 0.12"], "forming": ["Mo–H 1.73 Å, order 0.81", "Al–F 1.72 Å, order 0.79"], "other_bonds_between_the_two": ["Mo–Al 3.06 Å, order 0.12"], "charge_on_the_first_reactants_atoms_e": -0.1, "structure_Å": "Mo 0.00 0.00 0.00; F 0.90 1.57 0.23; F 1.43 -1.13 -0.23; F 0.69 -0.34 2.20; F -1.09 -1.40 0.63; O -0.76 0.28 -1.42; Al -0.88 -0.31 2.91; H -1.10 0.78 1.08; H -1.45 -1.70 3.38; H -1.31 1.09 3.48"}]}], "rates": {"°C": [100, 200, 300, 400], "log10_rate_constant_cm3_per_molecule_and_s": {"ωB97M-V": [-9.4, -9.3, -9.3, -9.2], "PW6B95-D3(BJ)": [-9.4, -9.3, -9.3, -9.2], "PBE0-D3(BJ)": [-9.4, -9.3, -9.3, -9.2], "r²SCAN-D4": [-9.4, -9.3, -9.3, -9.2], "CCSD(T)": [-9.4, -9.3, -9.3, -9.2], "range": [0.0, 0.0, 0.0, 0.0]}, "ωB97M-V_log10_chance_per_collision": [0.0, 0.0, 0.0, 0.0], "ωB97M-V_limited_at_300_°C_by": "the reactants' meeting, so this is only a ceiling, and the need to line up can make the real rate far lower", "ωB97M-V_tunnelling_factor_at_the_highest_saddle": [1.0, 1.0, 1.0, 1.0]}, "doubts": ["Some of these results are doubtful; see the notes after them."], "notes_on_the_results": {"doubts": ["Its highest saddle lies below the free reactants in electronic energy, where transition-state theory overstates the rate.", "At 100 °C and 1 bar a complex's free energy in ωB97M-V is 105 kJ/mol under both the free reactants' and the products'. So once collisions have cooled it the pair can be held there, and the products may come far more slowly than this rate, which counts only free reactants."]}, "run_times": ["search over shapes, conformers and spins, with the learned potential OrbMol-v2, 4 runs (4 to 6 atoms): 10 to 22 s each on 4 vCPUs (AMD EPYC, Intel Xeon).", "ωB97X-D3(BJ) relaxations and vibrations, and single points in four functionals, in PySCF, 2 runs (6 atoms): 120 to 175 s each on 8 vCPUs (AMD EPYC).", "ωB97X-D3(BJ) relaxations and vibrations, and single points in four functionals, in PySCF, 2 runs (4 atoms): 15 to 22 s each on 4 vCPUs (AMD EPYC).", "search for a reaction's path, with the learned potential OrbMol-v2 (10 atoms): 214 s on 16 vCPUs (AMD EPYC).", "ωB97X-D3(BJ) single points along a path, in PySCF (10 atoms): 265 s on 8 vCPUs (AMD EPYC).", "ωB97X-D3(BJ) saddle search and vibrations, and single points in four functionals, in PySCF (10 atoms): 969 s on 8 vCPUs (AMD EPYC).", "ωB97X-D3(BJ) relaxation of a complex, its vibrations, and single points in four functionals, in PySCF, 3 runs (10 atoms): 509 to 715 s each on 8 vCPUs (AMD EPYC).", "ωB97X-V relaxation of a complex, its vibrations, and single points in four functionals, in PySCF, 2 runs (10 atoms): 572 to 722 s each on 32 vCPUs (AMD EPYC).", "CCSD(T) in a triple-zeta basis, and MP2 in that and a quadruple-zeta one, in PySCF (10 atoms): 1,546 s on 16 vCPUs (AMD EPYC).", "CCSD(T) in a triple-zeta basis, and MP2 in that and a quadruple-zeta one, in PySCF, 2 runs (6 atoms): 300 to 485 s each on 8 vCPUs (AMD EPYC, Intel Xeon).", "CCSD(T) in a triple-zeta basis, and MP2 in that and a quadruple-zeta one, in PySCF, 2 runs (4 atoms): 7 to 49 s each on 4 vCPUs (AMD EPYC)."]}